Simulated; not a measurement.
{"series": "Adsorption of AlMe2(OiPr) on the bare nonpolar faces of hexagonal semiconductors", "what_changes": "the compound", "about": "These values are gathered from the members' own records, and the series may have further members that aren't given here. A pair of members is compared in the methods that have both. The methods disagree on it if two put it in opposite orders, each by more than any stated margin, and it's otherwise too close to tell if one is within that margin. Signs are counted likewise. A percentage is null where the mean size is within the margin. Agreement between methods doesn't show that they're right.", "quantities": [{"quantity": "adsorption energy, in eV", "methods_and_checks": ["Plane-wave PAW DFT, with one adsorbate in a periodic slab's cell. A learned potential proposed the poses, r²SCAN+rVV10 relaxed the best, and the other functionals took its lowest structure, which they relaxed again on metals and left as it was elsewhere, so another form may be lower in them. Each value is for the lowest structure found in which the adsorbate stays whole, counted from the clean slab and the free adsorbate, and is negative for binding. A member that reacted in every start, or in effect in its lowest structure, is missing. Reactions weren't searched for and no barrier was calculated, so a member with no remark on a lower product may be only metastable too. Members can also differ in their cell, as each one's coverage shows, and unlike surfaces in their slab's thickness and in how fully they're ended."], "members": [{"member": "bare AlN(10-10)", "note": "0.6 per nm²; O bonded to the surface's Al at 1.81 Å; counted from the monomer, though its vapour can be largely dimers; the search also met a lower product of a reaction, at -4.53 eV in r²SCAN+rVV10; its class is unchecked against measurements", "r²SCAN+rVV10": -4.09, "rev-vdW-DF2": -3.72, "RPBE-D3": -3.69, "HSE06-D3": -4.35, "ωB97M-V": -4.2}, {"member": "bare GaN(10-10)", "note": "1.0 per nm²; Al bonded to the surface's N at 1.93 Å; counted from the monomer, though its vapour can be largely dimers; the search also met a lower product of a reaction, at -4.11 eV in r²SCAN+rVV10; its class is unchecked against measurements", "r²SCAN+rVV10": -3.53, "rev-vdW-DF2": -3.1, "RPBE-D3": -3.04, "HSE06-D3": -3.71, "ωB97M-V": -3.65}, {"member": "bare wurtzite ZnO(10-10)", "note": "0.7 per nm²; Al bonded to the surface's O at 1.83 Å; counted from the monomer, though its vapour can be largely dimers; its class is unchecked against measurements", "r²SCAN+rVV10": -3.25, "rev-vdW-DF2": -2.8, "RPBE-D3": -3.01, "HSE06-D3": -3.31, "ωB97M-V": -3.29}], "agreement": {"margin": 0.05, "all methods": {"on_each_member's_sign": {"agree": 3, "disagree": 0}, "on_each_pair's_order": {"agree": 2, "disagree": 0, "too_close_to_tell": 1}}, "rev-vdW-DF2 against r²SCAN+rVV10": {"on_each_member's_sign": {"agree": 3, "disagree": 0}, "on_each_pair's_order": {"agree": 3, "disagree": 0}, "mean_difference": 0.417, "mean_absolute_difference_as_percent_of_the_mean_size": 11.5, "mean_absolute_difference_in_changes_between_members_as_percent_of_their_mean_size": 9.5}, "RPBE-D3 against r²SCAN+rVV10": {"on_each_member's_sign": {"agree": 3, "disagree": 0}, "on_each_pair's_order": {"agree": 2, "disagree": 0, "too_close_to_tell": 1}, "mean_difference": 0.377, "mean_absolute_difference_as_percent_of_the_mean_size": 10.4, "mean_absolute_difference_in_changes_between_members_as_percent_of_their_mean_size": 29.8}, "HSE06-D3 against r²SCAN+rVV10": {"on_each_member's_sign": {"agree": 3, "disagree": 0}, "on_each_pair's_order": {"agree": 3, "disagree": 0}, "mean_difference": -0.167, "mean_absolute_difference_as_percent_of_the_mean_size": 4.6, "mean_absolute_difference_in_changes_between_members_as_percent_of_their_mean_size": 23.8}, "ωB97M-V against r²SCAN+rVV10": {"on_each_member's_sign": {"agree": 3, "disagree": 0}, "on_each_pair's_order": {"agree": 3, "disagree": 0}, "mean_difference": -0.09, "mean_absolute_difference_as_percent_of_the_mean_size": 2.5, "mean_absolute_difference_in_changes_between_members_as_percent_of_their_mean_size": 9.5}}}]}